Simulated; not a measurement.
{"property": "nucleation of a metal on a surface: a small cluster, flat against heaped", "metal": "Cu", "atoms": 4, "substrate": "Rh(111)", "series": ["Cu clusters on Rh(111), by the number of atoms", "Clusters of 4 atoms on Rh(111), by the metal", "Clusters of 4 Cu atoms, by the substrate"], "slab": "The slab was cut from the bulk crystal, and its lowest 32 atoms are held. Its cell has 64 atoms.", "method": "Plane-wave PAW DFT, with a dipole correction, a 3×3 k-mesh and 0.15 eV of Gaussian smearing, from which the energies are extrapolated to none. PBEsol (cutoff 420 eV) chose the structures. r²SCAN+rVV10 (450 eV) and RPBE (420 eV) relaxed those again wherever they give a value, with no wider search. Each of these has its own lattice constant. In the DFT code each final energy had a search for lower electronic states with collinear spins, which doesn't try every magnetic order. There is no spin–orbit, zero-point or thermal term, and no vibrations were calculated. The free atom is in each method's lowest state, which needn't be the real atom's.", "search": "The learned potentials PET-MAD-S v1.6.0 and PET-OMat-S v1.0.0 (with D3) relaxed 200 random, grown and altered starts, and any that split or came within 4.3 Å of its periodic image was dropped. PBEsol at 420 eV on a 2×2 k-mesh shifted off Γ began to relax 15 of their low structures, and went on with 6, of which 3 had the full settings. A potential also chose some of the relaxations' steps, but every structure here ends on DFT's own forces (at most 0.06 eV/Å, or 0.08 in the other relaxed methods).", "definitions": "A cluster is heaped if an atom sits on top of others, or stands over 1.2 Å above one and clearly further from the slab, so an upright one counts. Any other is called flat, and can be tilted, puckered or even three-dimensional. Either may be a saddle. One under which a bond of the slab has parted counts apart, as reacted. Reactions, alloying and defects weren't searched for. But for their difference, the energies are of the lower of flat and heaped, and a positive binding is a gain.", "known_errors": "This method missed our own marks against measurements. In r²SCAN+rVV10, dimers' binding on metals had a median error of 47% (0.09 eV; always guessing the measured median gives 34%), too strong in 6 of 14, with the right sign in 10 of 11 changes over 0.1 eV. Lone atoms' binding, nearly all on metals, had a median error of 26% (0.53 eV; always guessing the measured median gives 15%), too strong in 21 of 26, with the right sign in 48 of 62 changes over 0.1 eV. Whether the flat cluster of six is the lower gave the observed wetting in 50 of 59 pairs, and wrongly said 'wets' in 9 and 'does not wet' in 0, while guessing that metals alone are wetted gets 50. No nitride, silica or passivated face was among these. A search of twice the effort from another seed, on 25 random pairs of this sort, ended over 0.1 eV lower for 8 of 129 structures and as much higher for 1 (by at most 1.2 eV, or 11% of that one's binding against free atoms). It found 6 forms that the first hadn't, and missed 3. With a denser mesh (and a metal one layer thicker) or a wider sheet, the binding per atom of 12 clusters of four against free atoms moved by at most 0.09 eV (2%). Heaped less flat moved by at most 0.11 eV (10% of its mean size), but for one case whose new search missed the lowest heap, by 2.0 eV.", "doubts": ["Some of these results are doubtful; see the notes after them."], "energies_eV": {"heaped less flat, for the whole cluster (positive if flat is lower)": {"PBEsol": 0.94, "r²SCAN+rVV10": 0.98, "RPBE": 0.66}, "binding per atom, against lone adatoms": {"PBEsol": 0.33, "r²SCAN+rVV10": 0.34, "RPBE": 0.25}, "binding of the last atom, against a lone adatom": {"PBEsol": 0.48, "r²SCAN+rVV10": 0.5, "RPBE": 0.36}, "energy per atom over the bulk metal": {"PBEsol": 0.32, "r²SCAN+rVV10": 0.35, "RPBE": 0.21}, "binding per atom, against free atoms": {"PBEsol": 3.75, "r²SCAN+rVV10": 3.79, "RPBE": 2.83}, "binding against two clusters, of 2 and 2 atoms": {"PBEsol": 0.78, "r²SCAN+rVV10": 0.81, "RPBE": 0.58}}, "agreement_on_the_sign": {"heaped less flat, for the whole cluster (positive if flat is lower)": "all 3 methods agree", "binding per atom, against lone adatoms": "all 3 methods agree"}, "structures_in_PBEsol": {"surface_cell_ang": [[10.69, 0.0], [5.35, 9.26]], "flat": {"shape": "planar", "raised_atoms": 0, "distances_between_neighbours_ang": [2.46, 2.49, 2.5, 2.5, 2.5], "each_atom's_nearest_in_the_slab_ang": ["Rh 2.48, Rh 2.48, Rh 2.58", "Rh 2.51, Rh 2.53, Rh 2.58", "Rh 2.51, Rh 2.53, Rh 2.58", "Rh 2.46, Rh 2.55, Rh 2.56"], "heights_over_the_clean_slab's_highest_atom_but_H_ang": [1.98, 2.01, 2.01, 1.99], "largest_move_of_a_slab_atom_but_H_ang": 0.06, "bader_charge_e": 0.42, "atoms'_Hirshfeld_moments_muB": [0.0, 0.0, 0.0, 0.0], "moment_of_the_cell_muB": 0.0, "work_function_eV": 4.59, "binding_within_the_cluster_lifted_off_and_frozen_eV": 6.72, "binding_of_that_frozen_cluster_to_the_slab_eV": 8.29, "distance_to_its_periodic_image_ang": 7.3, "atoms_from_its_middle_ang": ["Cu -1.89 -1.09 -0.01", "Cu 0.62 -1.06 0.01", "Cu -0.61 1.07 0.01", "Cu 1.88 1.09 -0.01"], "nearest_slab_atoms_ang": ["Rh 0.68 0.39 -2.03", "Rh -2.05 0.42 -1.98", "Rh -0.66 -1.98 -1.98", "Rh 3.38 0.39 -1.96", "Rh 2.02 2.73 -1.96", "Rh -3.35 -1.93 -1.96", "Rh -0.67 2.73 -1.96", "Rh 2.03 -1.95 -1.96"]}, "heaped": {"shape": "three-dimensional", "raised_atoms": 1, "distances_between_neighbours_ang": [2.36, 2.36, 2.36, 2.52, 2.52, 2.52], "each_atom's_nearest_in_the_slab_ang": ["Rh 2.52, Rh 2.52, Rh 2.56", "Rh 2.52, Rh 2.52, Rh 2.56", "Rh 2.52, Rh 2.52, Rh 2.56", "Rh 4.18"], "heights_over_the_clean_slab's_highest_atom_but_H_ang": [2.0, 2.0, 2.0, 3.86], "largest_move_of_a_slab_atom_but_H_ang": 0.05, "bader_charge_e": 0.39, "atoms'_Hirshfeld_moments_muB": [0.0, 0.0, 0.0, 0.0], "moment_of_the_cell_muB": 0.0, "work_function_eV": 4.51, "binding_within_the_cluster_lifted_off_and_frozen_eV": 6.15, "binding_of_that_frozen_cluster_to_the_slab_eV": 7.93, "distance_to_its_periodic_image_ang": 8.2, "atoms_from_its_middle_ang": ["Cu -1.26 -0.73 -0.46", "Cu 1.26 -0.73 -0.46", "Cu 0.00 1.45 -0.46", "Cu 0.00 0.00 1.39"], "nearest_slab_atoms_ang": ["Rh -1.38 0.79 -2.47", "Rh 0.00 -1.59 -2.47", "Rh 1.38 0.79 -2.47", "Rh -2.68 -1.55 -2.43", "Rh 2.68 -1.55 -2.43", "Rh 0.00 3.10 -2.43"]}}, "lone_adatom": {"binding_against_the_free_atom_eV": {"PBEsol": 3.43, "r²SCAN+rVV10": 3.45, "RPBE": 2.58}, "in_PBEsol": {"each_atom's_nearest_in_the_slab_ang": ["Rh 2.47, Rh 2.47, Rh 2.47"], "heights_over_the_clean_slab's_highest_atom_but_H_ang": [1.91], "largest_move_of_a_slab_atom_but_H_ang": 0.04, "bader_charge_e": 0.18, "atoms'_Hirshfeld_moments_muB": [0.0], "moment_of_the_cell_muB": 0.0, "work_function_eV": 4.89}}, "free_atom's_unpaired_electrons": {"PBEsol": 1.0, "r²SCAN+rVV10": 1.0, "RPBE": 1.0}, "bulk_metal_cohesive_energy_eV": {"PBEsol": 4.08, "r²SCAN+rVV10": 4.14, "RPBE": 3.04}, "clean_slab_in_PBEsol": {"work_function_eV": 5.29}, "other_runs": "Those of the lone adatom, the clean slab and the other references are in this pair's record of two atoms, and each smaller cluster's in its own.", "notes_on_the_results": {"doubts": ["The clean slab is magnetic in r²SCAN+rVV10, which may be an artefact, and the energies there include whatever of that magnetism the metal quenches."]}, "run_times": ["search for a cluster's structures on the learned potential PET-MAD-S v1.6.0 (68 atoms): 185 s on 8 vCPUs (Intel Xeon).", "search for a cluster's structures on the learned potential PET-OMat-S v1.0.0 (68 atoms): 102 s on 8 vCPUs (Intel Xeon).", "PBEsol points of a first look at a cluster (first steps chosen on PET-MAD-S v1.6.0, corrected to them), in the DFT code, 6 runs (68 atoms): 58 to 84 s each on 8 vCPUs (AMD EPYC, Intel Xeon).", "PBEsol points of a first look at a cluster (first steps chosen on PET-OMat-S v1.0.0, corrected to them), in the DFT code, 9 runs (68 atoms): 53 to 117 s each on 8 vCPUs (AMD EPYC, Intel Xeon).", "PBEsol points that relax a cluster, with the search for lower states (first steps chosen on PET-OMat-S v1.0.0, corrected to them), in the DFT code, 2 runs (68 atoms): 396 to 477 s each on 16 vCPUs (Intel Xeon).", "PBEsol points that relax a cluster, with the search for lower states (first steps chosen on PET-MAD-S v1.6.0, corrected to them), in the DFT code (68 atoms): 265 s on 16 vCPUs (AMD EPYC).", "r²SCAN+rVV10 points that relax a cluster, with the search for lower states (first steps chosen on PET-OMat-S v1.0.0, corrected to them), in the DFT code (68 atoms): 446 s on 16 vCPUs (Intel Xeon).", "RPBE points that relax a cluster, with the search for lower states (first steps chosen on PET-OMat-S v1.0.0, corrected to them), in the DFT code (68 atoms): 284 s on 16 vCPUs (AMD EPYC).", "PBEsol single points of a cluster lifted off its slab, with the search for lower states, in the DFT code, 2 runs (4 atoms): 25 to 97 s each on 8 vCPUs (AMD EPYC, Intel Xeon).", "r²SCAN+rVV10 points that relax a cluster, with the search for lower states (first steps chosen on PET-MAD-S v1.6.0, corrected to them), in the DFT code (68 atoms): 353 s on 16 vCPUs (AMD EPYC).", "RPBE points that relax a cluster, with the search for lower states (first steps chosen on PET-MAD-S v1.6.0, corrected to them), in the DFT code (68 atoms): 299 s on 16 vCPUs (AMD EPYC)."]}